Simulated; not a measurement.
{"formula": "Zr(PO4)F", "space_group": "C2/c", "property": "Raman spectrum", "method": {"name": "harmonic modes at Γ, from force constants, Born charges and Raman tensors by perturbation theory in r²SCAN, with Placzek's formula for a powder's areas at 532 nm and 300 K, off resonance", "program": "The DFT code, with our own scripts for the modes, their symmetries and their areas", "known_error": "In our tests on 40 insulators, half of 110 measured Raman lines were met within 1.4%, and nine in ten within 7%; the line of largest area was the one that is measured strongest in 8 of 10 crystals (whose spectra we took from memory), and no efficiency was set against a measured one."}, "notes": ["Strongest means of largest area. Widths aren't calculated, and a narrow line may stand taller.", "Only a few kinds of bond are examined in naming a mode's motion, so it may also stretch others.", "The remaining notes are on the crystal's structure and ground state.", "The gap in r²SCAN is typically 20 to 30% too narrow, by our tests."], "values": {"lines_allowed_by_symmetry": 18, "strongest_line_cm-1": 1013, "strongest_line_percent_of_area": 29, "strongest_line_efficiency_1e-9_per_cm_per_sr": 76, "total_efficiency_1e-9_per_cm_per_sr": 260, "lines": [{"frequency_cm-1": 90, "symmetry": "Bg", "area_percent_of_strongest": "<1", "kinetic_energy_and_motion": "O 79%; turns PO₄ groups"}, {"frequency_cm-1": 125, "symmetry": "Bg", "area_percent_of_strongest": 16, "kinetic_energy_and_motion": "O 56%, F 23%, P 20%; shifts PO₄ groups"}, {"frequency_cm-1": 142, "symmetry": "Ag", "area_percent_of_strongest": 20, "kinetic_energy_and_motion": "O 99%; turns PO₄ groups"}, {"frequency_cm-1": 172, "symmetry": "Bg", "area_percent_of_strongest": 19, "kinetic_energy_and_motion": "O 50%, F 42%"}, {"frequency_cm-1": 255, "symmetry": "Ag", "area_percent_of_strongest": 5, "kinetic_energy_and_motion": "F 79%, O 16%"}, {"frequency_cm-1": 266, "symmetry": "Bg", "area_percent_of_strongest": 8, "kinetic_energy_and_motion": "O 72%, F 26%"}, {"frequency_cm-1": 283, "symmetry": "Ag", "area_percent_of_strongest": 53, "kinetic_energy_and_motion": "O 57%, P 26%, F 18%; shifts PO₄ groups"}, {"frequency_cm-1": 376, "symmetry": "Bg", "area_percent_of_strongest": 13, "kinetic_energy_and_motion": "O 83%"}, {"frequency_cm-1": 397, "symmetry": "Ag", "area_percent_of_strongest": 3, "kinetic_energy_and_motion": "O 98%; bends PO₄ groups"}, {"frequency_cm-1": 436, "symmetry": "Ag", "area_percent_of_strongest": 35, "kinetic_energy_and_motion": "O 97%; bends PO₄ groups"}, {"frequency_cm-1": 509, "symmetry": "Bg", "area_percent_of_strongest": 27, "kinetic_energy_and_motion": "F 90%; stretches Zr–F"}, {"frequency_cm-1": 556, "symmetry": "Bg", "area_percent_of_strongest": "<1", "kinetic_energy_and_motion": "O 60%, P 40%; bends PO₄ groups"}, {"frequency_cm-1": 603, "symmetry": "Ag", "area_percent_of_strongest": 6, "kinetic_energy_and_motion": "O 69%, P 30%; bends PO₄ groups"}, {"frequency_cm-1": 631, "symmetry": "Bg", "area_percent_of_strongest": "<1", "kinetic_energy_and_motion": "O 64%, P 35%; bends PO₄ groups"}, {"frequency_cm-1": 1013, "symmetry": "Ag", "area_percent_of_strongest": 100, "kinetic_energy_and_motion": "O 64%, P 36%; stretches P–O antisymmetrically"}, {"frequency_cm-1": 1015, "symmetry": "Bg", "area_percent_of_strongest": 37, "kinetic_energy_and_motion": "O 64%, P 36%; stretches P–O antisymmetrically"}, {"frequency_cm-1": 1070, "symmetry": "Ag", "area_percent_of_strongest": 4, "kinetic_energy_and_motion": "O 99%; stretches P–O symmetrically"}, {"frequency_cm-1": 1152, "symmetry": "Bg", "area_percent_of_strongest": 3, "kinetic_energy_and_motion": "O 64%, P 35%; stretches P–O antisymmetrically"}], "optical_modes_by_where_symmetry_allows_them": {"Raman": "8Ag + 10Bg", "infrared": "10Au + 11Bu"}, "mean_electronic_permittivity": 2.94}, "structure": {"cell": {"a": 7.717, "b": 7.373, "c": 7.715, "beta": 117.81}, "sites": [["Zr", "4c", 0.25, 0.25, 0], ["P", "4e", 0, 0.1303, 0.25], ["O", "8f", 0.0978, 0.2494, 0.1585], ["O", "8f", 0.1553, 0.0084, 0.408], ["F", "4e", 0, 0.6632, 0.25]], "relaxed_in": "r²SCAN", "starting_structure": "a guess, made by putting other elements into another crystal's structure, and relaxing or resizing it with learned potentials"}, "ground_state": {"method": "r²SCAN", "program": "dft", "energy_above_hull_meV_per_atom": 7, "magnetic_order": "none"}, "notes_on_the_results": {"notes": ["In the vibration at 1013 cm⁻¹, with the largest move of an atom taken as 0.1 Å, the first-order changes of length include −0.11 to +0.15 Å for P–O (1.53 to 1.54 Å long) and −0.09 to +0.05 Å for Zr–O (2.05 Å long).", "For the three strongest lines, the sites with at least 15% of the kinetic energy are: O2 (46%), P (36%) and O1 (18%) in the Ag line at 1013 cm⁻¹; O1 (50%), P (26%) and F (18%) in the Ag line at 283 cm⁻¹; O2 (38%), P (36%) and O1 (25%) in the Bg line at 1015 cm⁻¹. An element's sites are numbered in the structure's order.", "A separate calculation of its harmonic spectrum, by frozen waves, found no imaginary mode at its own wavevectors."]}, "run_times": {"this_property": ["r²SCAN DFPT Γ-point phonons, permittivity and Born charges with their ground state (14 atoms, 45 k-points, further k-points of its own for the field's response): 35 s on 16 vCPUs (Intel Xeon).", "r²SCAN DFPT Raman tensors and χ⁽²⁾ with their ground state (14 atoms, 18 k-points, 144-point k-mesh for the density and further k-points of its own for the field's response): 21 s on 16 vCPUs (AMD EPYC).", "Together these used 15 vCPU-minutes."]}}